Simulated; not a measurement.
{"formula": "PtScF7", "space_group": "P2_1/c", "property": "effective masses", "method": {"name": "r²SCAN without spin–orbit coupling or phonons, as the bare bands' conductivity masses, averaged over each edge's carriers at 300 K", "program": "The DFT code and BoltzTraP2 26.3.1"}, "notes": ["A carrier's mass is the harmonic mean over directions.", "The distance to the next band is the least at one k-point, among the states within 0.1 eV of the edge.", "Spin–orbit coupling on its heavy atoms can change the masses markedly.", "Coordinates of k are in the reciprocal axes of the conventional cell.", "The remaining notes are on the crystal's structure and ground state.", "In our tests on compounds of Rh, Ir, Pd, Pt or Au with oxygen or a halogen, the gap in r²SCAN was typically 30 to 50% narrower than HSE06's, which may itself be too wide.", "With spin–orbit coupling a gap in r²SCAN is usually too narrow, so it needn't be nearer the real one than the gap without."], "caution": "Some of these results are doubtful; see the notes after them.", "values": {"electron_mass_mₑ": 4.8, "electron_masses_by_direction_mₑ": {"at 13° from c": 2.4, "along b": 9.5, "at 13° from the normal to the bc plane": 11}, "electron_density_of_states_mass_mₑ": 5.2, "effective_density_of_conduction_states_at_300_K_per_cm3": 3e+20, "conduction_bottom_at": "Γ", "distance_to_the_next_conduction_band_eV": 0.0, "hole_mass_mₑ": 7.6, "hole_masses_by_direction_mₑ": {"at 19° from [101]": 5.0, "along b": 9.1, "at 2° from [10−1]": 12}, "hole_density_of_states_mass_mₑ": 11, "effective_density_of_valence_states_at_300_K_per_cm3": 8.8e+20, "valence_top_at": "near k = (0.49, 0.44, 0.01)", "distance_to_the_next_valence_band_eV": 0.0}, "structure": {"cell": {"a": 8.297, "b": 5.234, "c": 11.494, "beta": 116.33}, "sites": [["Pt", "4e", 0.2302, 0.2333, 0.4572], ["Sc", "4e", 0.3168, 0.7333, 0.2369], ["F", "4e", 0.0293, 0.7005, 0.1395], ["F", "4e", 0.1994, 0.0714, 0.0879], ["F", "4e", 0.2142, 0.5379, 0.3574], ["F", "4e", 0.2429, 0.5849, 0.0483], ["F", "4e", 0.2499, 0.0432, 0.3181], ["F", "4e", 0.4712, 0.0873, 0.7674], ["F", "4e", 0.4882, 0.2544, 0.5514]], "relaxed_in": "r²SCAN", "starting_structure": "a guess, made by putting other elements into another crystal's structure, and relaxing or resizing it with learned potentials"}, "ground_state": {"method": "r²SCAN", "program": "dft", "energy_above_hull_meV_per_atom": 0, "magnetic_order": "none"}, "notes_on_the_results": {"notes": ["With spin–orbit coupling the valence top is at Γ, so the holes' masses may differ from these.", "The remaining notes are on the crystal's structure and ground state.", "The ground state's band edges weren't searched for again with spin–orbit coupling, so its gap with that may be too wide."], "on_the_method": {"known_error": "We have no test on bands as narrow as its electrons' and holes', whose masses depend strongly on the functional, and whose real carriers often hop as small polarons."}}, "run_times": {"this_property": ["r²SCAN single point with band energies, 5 runs (36 atoms, 24 k-points): from 14 s (bands at 39 k-points) to 57 s (bands at 320 k-points) on 16 vCPUs (AMD EPYC), summing to 3.6 min.", "r²SCAN single point with band energies (36 atoms, 24 k-points, bands at 1 k-point): 18 s on 4 vCPUs (AMD EPYC).", "BoltzTraP2, band interpolation and Boltzmann transport (36 atoms, 20 bands, 537 irreducible k-points): 6 s on 4 vCPUs (Intel Xeon).", "Together these used 59 vCPU-minutes."]}}